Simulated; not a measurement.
{"material": "Fd-3m NdMg₂(111) on P4₂/nmc ZrO₂(101)", "family": "metals on semiconductors and insulators", "design": {"substrate": "ZrO2 P4_2/nmc", "film": "NdMg2", "fit": 1}, "method": "One abrupt interface between two stoichiometric slabs in vacuum, at 0 K, with the film strained to the substrate. Indices are on the axes of each space group's standard setting. Each crystal was relaxed beforehand in r²SCAN+rVV10 in VASP. The learned potential PET-MAD ranked its faces and endings, and with D3 chose the arrangement, and but for magnetic metals and some other magnets set the film's thinning and inner displacements and each slab's far face, which DFT holds as they are. r²SCAN+rVV10 in our DFT code (PAW, 480 eV, dipole correction) relaxed up to 6 Å on each side of the interface, and the same atoms of each slab alone, for up to three pairs of endings. The values are those of the pair with the highest work of separation less the cost of its two cuts, which is the potential's less what the bare slabs gain in DFT. Band edges are those of the unstrained bulk crystals in HSE06, plus any spin–orbit shift from r²SCAN in VASP, lined up by the atoms' potentials in each slab's middle, and followed to the interface along any field there.", "check_against_measurements": {"summary": "The barriers were compared with published measurements on 249 pairs, whatever face was measured and with a pair's two barriers related by its measured gap, and were 0.45 eV off for electrons and 0.53 for holes (root mean square), with the largest misses on wide gaps. Their differences between two substrates under one metal beat predicting none, though for electrons only narrowly without the gaps of over 5 eV, but those between two metals on one substrate didn't: they were 0.44 eV off against 0.38, though 70% of those measured at 0.2 eV or more had the right sign. The works were compared with those of 62 pairs, mostly from liquid drops on ceramics or glass and then raised by 28% (the median by which the solid metals' calculated surface energies exceed their liquids' measured surface tensions), and were 0.76 J/m² too high on average, most of all on nitrides, SiC and diamond, and their differences were worse than predicting none (1.04 against 0.54 J/m²). The dipole is unchecked. Where two metals' barriers were calculated to differ by 0.65 eV or more, the measured difference was typically a third of that, so a ranking of metals is the calculation's, and may not hold in real contacts. The 25 electron barriers that were calculated at 0.6 eV or less, with 1.5 eV or more for holes, were 0.5 eV too low on average. About a fifth of the library was added after this comparison: most of its magnets, ordered alloys and semimetals, every crystal of over 24 atoms, and those with Pr, Nd or a noble gas. Eleven electron barriers with those metals, seven of them Cr's, were then 0.77 eV off, or 0.43 without Cr on BN, which was 2.2 eV too low. Three more were stopped unfinished.", "properties": {"electron barrier": {"bar": "missed, with an error in a change of substrate of 0.63 eV, against a bar of 0.40 and 1.31 for predicting no change", "least_change_taken_as_resolved": "0.65 eV"}, "hole barrier": {"bar": "missed, with an error in a change of substrate of 0.80 eV, against a bar of 0.40 and 1.71 for predicting no change", "least_change_taken_as_resolved": "0.8 eV"}}, "failed": {"a barrier's change between two metals on one substrate": "an error of 0.44 eV, against a bar of 0.40 and 0.38 for predicting no change", "work of separation": "an error in a change of 1.04 J/m², against a bar of 0.45 and 0.54 for predicting no change"}}, "known_limit": "Against measurements of liquid metals on crystals with a gap, this method's works of separation did worse than predicting no change. They are those of ideal, clean faces, and can be many times the measured ones, above all on diamond, SiC and nitrides.", "warnings": ["The 4f electrons of Nd are held in the core, as for a trivalent atom, by pslibrary's PAW files with an added f projector that was set by agreement with VASP.", "Nothing tests how far the two crystals would react in time, or whether this interface could be grown. Other faces, endings or oxygen contents can give very different values."], "substrate": {"formula": "ZrO2", "space_group": "P4_2/nmc", "lattice_lengths_A": [3.596, 3.596, 5.201], "face": "(101)", "cells_in_the_ending": 1, "outer_planes_before_relaxing": "O₂, Zr₂ at 0.9 Å, O₂ at 1.6 Å, O₂ at 3.1 Å", "on_the_relaxed_bare_face": "each element's outermost atom lies at a depth of 0.0 Å for O and 0.8 Å for Zr", "hse06_gap_eV": 5.69, "r2scan_rvv10_gap_without_spin_orbit_coupling_eV": 4.58, "spin_orbit_coupling_included": true, "bare_ionisation_energy_eV": 8.26, "bare_electron_affinity_eV": 2.57}, "film": {"formula": "NdMg2", "space_group": "Fd-3m", "lattice_lengths_A": [8.653, 8.653, 8.653], "face": "(111)", "cells_in_the_ending": 1, "outer_planes_before_relaxing": "Nd, Mg at 0.6 Å, Nd at 1.2 Å", "on_the_relaxed_bare_face": "each element's outermost atom lies at a depth of 0.0 Å for Nd and 0.3 Å for Mg", "note": "The lattice lengths are the unstrained crystal's, and the bare levels the strained film's.", "bare_work_function_eV": 3.32}, "fit": "2 cells of NdMg₂(111) on 3 of ZrO₂(101), with [10-1] along [10-1], in 68.2 Å² and 162 atoms; the film is strained by +3.3% and +1.8% in the plane and −2.9% along its normal", "values": {"electron_barrier_eV": 0.5, "hole_barrier_eV": 5.19, "work_of_separation_J_per_m2": 1.38, "shortest_distance_across_A": 2.04, "interface_dipole_eV": 0.24}, "standard_errors": {}, "definitions": {"electron_barrier_eV": "The substrate's conduction edge less the Fermi level.", "hole_barrier_eV": "The Fermi level less the substrate's valence edge.", "work_of_separation_J_per_m2": "The energy to part the interface into two relaxed slabs, with the film still strained.", "shortest_distance_across_A": "The shortest distance between an atom of the substrate and one of the film.", "interface_dipole_eV": "How far joining raises the film's levels against the substrate's, from where a common vacuum level puts them."}, "search": ["the learned potential PET-MAD, with D3's dispersion, relaxed 32 placings of 2 pairs of endings, and has a work of separation of 1.59 J/m² for this one", "ZrO₂ ends, before relaxing and in one cell of its face, in O₂, Zr₂ at 0.9 Å, O₂ at 1.6 Å, O₂ at 3.1 Å", "NdMg₂ ends, before relaxing and in one cell of its face, in Nd, Mg at 0.6 Å, Nd at 1.2 Å", "the potential has no spin, and was given La in place of Nd"], "other_endings": ["in the same DFT with NdMg₂ ending in Mg₃, Nd at 1.9 Å, Mg at 2.5 Å, which ranks 0.12 J/m² behind: electron barrier 0.82 eV, hole barrier 4.87 eV, dipole +0.38 eV and work of separation 1.25 J/m², with a bare work function of 3.77 eV for NdMg₂ and Mg–O nearest across (its joined cell's furthest atom, of Mg, moved 0.98 Å)"], "bonding": "shortest distance across 2.04 Å (Mg–O, the film's atom first); contacts within 1.17 times their covalent radii and 0.7 Å of both atoms' shortest: Mg–O 2.9 per nm² at 2.04–2.10 Å, Nd–O 17.6 per nm² at 2.44–2.95 Å, Nd–Zr 1.5 per nm² at 3.17 Å, Mg–Zr 4.4 per nm² at 3.30–3.66 Å", "structure": {"cell_A": [[0.0, 6.323, 0.0], [-10.788, 0.0, 0.0], [0.0, 0.0, 48.0]], "symbols": "O O Zr Zr O O O O Zr Zr O O O O Zr Zr O O O O Zr Zr O O O O Zr Zr O O O O Zr Zr O O O O Zr Zr O O O O Zr Zr O O O O Zr Zr O O O O Zr Zr O O O O Zr Zr O O O O Zr Zr O O O O Zr Zr O O O O Zr Zr O O O O Zr Zr O O O O Zr Zr O O O O Zr Zr O O O O Zr Zr O O O O Zr Zr O O O O Zr Zr O O O O Zr Zr O O Mg Mg Mg Nd Mg Nd Mg Mg Mg Nd Mg Nd Mg Mg Mg Nd Mg Nd Mg Mg Mg Nd Mg Nd Mg Mg Mg Nd Mg Nd Mg Mg Mg Nd Mg Nd", "substrate_atoms": 126, "positions_from_the_learned_potential_A": [[-5.41, 5.76, 7.2], [-7.19, 2.26, 7.41], [-7.17, 4.58, 8.14], [-5.4, 1.31, 8.03], [-5.39, 3.7, 8.72], [-7.2, 0.11, 8.97], [-5.4, 1.54, 10.11], [-7.19, 4.3, 10.38], [-7.19, 0.29, 11.03], [-5.39, 3.41, 10.97], [-5.39, 5.74, 11.6], [-7.19, 2.17, 11.88], [-5.39, 3.61, 13.06], [-7.19, 0.02, 13.36], [-7.19, 2.33, 13.95], [-5.39, 5.49, 13.95], [-5.39, 1.47, 14.54], [-7.19, 4.21, 14.83], [-5.39, 5.66, 16.02], [-7.19, 2.07, 16.31], [-7.19, 4.37, 16.91], [-5.39, 1.21, 16.91], [-5.39, 3.52, 17.5], [-7.19, 6.25, 17.79], [-5.39, 1.38, 18.98], [-7.19, 4.11, 19.27], [-7.19, 0.09, 19.86], [-5.39, 3.26, 19.86], [-5.39, 5.56, 20.46], [-7.19, 1.97, 20.75], [-5.44, 3.41, 21.97], [-7.22, 6.25, 22.33], [-7.17, 2.17, 22.79], [-5.41, 5.31, 22.76], [-5.33, 1.3, 23.48], [-7.26, 4.11, 23.7], [-5.32, 5.39, 24.86], [-7.04, 2.08, 25.24], [-7.1, 4.23, 25.77], [-5.43, 0.91, 25.76], [-5.34, 3.74, 26.84], [-7.14, 6.11, 26.71], [-1.82, 5.76, 7.2], [-3.59, 2.26, 7.41], [-3.58, 4.58, 8.14], [-1.8, 1.31, 8.03], [-1.79, 3.7, 8.72], [-3.6, 0.11, 8.97], [-1.8, 1.54, 10.11], [-3.59, 4.3, 10.38], [-3.59, 0.29, 11.03], [-1.8, 3.41, 10.97], [-1.8, 5.74, 11.6], [-3.6, 2.17, 11.88], [-1.8, 3.61, 13.06], [-3.6, 0.02, 13.36], [-3.6, 2.33, 13.95], [-1.8, 5.49, 13.95], [-1.8, 1.47, 14.54], [-3.6, 4.21, 14.83], [-1.8, 5.66, 16.02], [-3.6, 2.07, 16.31], [-3.6, 4.37, 16.91], [-1.8, 1.21, 16.91], [-1.8, 3.52, 17.5], [-3.6, 6.25, 17.79], [-1.8, 1.38, 18.98], [-3.6, 4.11, 19.27], [-3.6, 0.09, 19.86], [-1.8, 3.26, 19.86], [-1.8, 5.56, 20.46], [-3.6, 1.97, 20.75], [-1.77, 3.37, 21.95], [-3.56, 6.18, 22.28], [-3.57, 2.11, 22.77], [-1.79, 5.22, 22.78], [-1.79, 1.38, 23.63], [-3.59, 3.96, 23.66], [-1.81, 5.34, 24.87], [-3.63, 2.03, 25.61], [-3.59, 4.24, 25.73], [-1.81, 0.88, 25.79], [-1.89, 3.62, 26.92], [-3.52, 6.06, 26.88], [-9.01, 5.76, 7.2], [-10.79, 2.26, 7.41], [-10.77, 4.58, 8.14], [-8.99, 1.31, 8.03], [-8.98, 3.7, 8.72], [-0.01, 0.11, 8.97], [-8.99, 1.54, 10.11], [-10.78, 4.3, 10.38], [-10.79, 0.29, 11.03], [-8.99, 3.41, 10.97], [-8.99, 5.74, 11.6], [-0.0, 2.17, 11.88], [-8.99, 3.61, 13.06], [0.0, 0.02, 13.36], [0.0, 2.33, 13.95], [-8.99, 5.49, 13.95], [-8.99, 1.47, 14.54], [0.0, 4.21, 14.83], [-8.99, 5.66, 16.02], [0.0, 2.07, 16.31], [0.0, 4.37, 16.91], [-8.99, 1.21, 16.91], [-8.99, 3.52, 17.5], [0.0, 6.25, 17.79], [-8.99, 1.38, 18.98], [0.0, 4.11, 19.27], [0.0, 0.09, 19.86], [-8.99, 3.26, 19.86], [-8.99, 5.56, 20.46], [0.0, 1.97, 20.75], [-8.99, 3.42, 21.96], [-0.02, 6.21, 22.33], [-10.78, 2.12, 22.76], [-9.0, 5.28, 22.89], [-9.01, 1.44, 23.57], [-10.77, 3.95, 23.72], [-9.19, 5.6, 24.98], [-0.03, 1.99, 25.78], [-0.09, 4.21, 25.81], [-8.83, 1.21, 25.79], [-8.91, 3.5, 26.55], [-0.42, 5.95, 27.03], [-0.97, 3.69, 40.8], [-0.96, 0.55, 40.8], [-9.06, 2.12, 40.8], [-9.06, 5.28, 39.05], [-0.06, 2.12, 38.38], [-1.85, 5.29, 37.84], [-9.95, 0.54, 35.93], [-9.95, 3.71, 35.92], [-1.86, 2.12, 35.92], [-1.87, 5.28, 34.19], [-9.05, 5.29, 33.5], [-0.08, 2.13, 32.77], [-8.14, 3.69, 31.07], [-8.12, 0.57, 31.13], [-0.14, 5.29, 31.08], [-0.1, 1.99, 28.47], [-1.9, 5.26, 28.32], [-9.07, 5.38, 28.34], [-6.36, 0.53, 40.8], [-6.36, 3.71, 40.8], [-3.67, 5.29, 40.8], [-3.67, 2.12, 39.05], [-5.46, 5.29, 38.38], [-7.25, 2.13, 37.84], [-4.55, 3.71, 35.93], [-4.55, 0.54, 35.92], [-7.25, 5.28, 35.92], [-7.26, 2.12, 34.19], [-3.66, 2.13, 33.5], [-5.43, 5.3, 32.83], [-2.74, 0.49, 31.01], [-2.76, 3.77, 31.01], [-5.48, 2.16, 31.09], [-5.45, 5.36, 28.78], [-7.28, 2.07, 28.67], [-3.64, 2.11, 28.24]], "relaxed_positions_A": [[-5.41, 5.76, 7.2], [-7.19, 2.26, 7.41], [-7.17, 4.58, 8.14], [-5.4, 1.31, 8.03], [-5.39, 3.7, 8.72], [-7.2, 0.11, 8.97], [-5.4, 1.54, 10.11], [-7.19, 4.3, 10.38], [-7.19, 0.29, 11.03], [-5.39, 3.41, 10.97], [-5.39, 5.74, 11.6], [-7.19, 2.17, 11.88], [-5.39, 3.61, 13.06], [-7.19, 0.02, 13.36], [-7.19, 2.33, 13.95], [-5.39, 5.49, 13.95], [-5.39, 1.47, 14.54], [-7.19, 4.21, 14.83], [-5.39, 5.66, 16.02], [-7.19, 2.07, 16.31], [-7.19, 4.37, 16.91], [-5.39, 1.21, 16.91], [-5.39, 3.52, 17.5], [-7.19, 6.25, 17.79], [-5.39, 1.38, 18.98], [-7.19, 4.11, 19.27], [-7.19, 0.09, 19.86], [-5.39, 3.26, 19.86], [-5.39, 5.56, 20.46], [-7.19, 1.97, 20.75], [-5.46, 3.44, 21.96], [-7.24, 6.23, 22.28], [-7.19, 2.23, 22.84], [-5.45, 5.34, 22.79], [-5.33, 1.23, 23.41], [-7.31, 4.14, 23.76], [-5.27, 5.28, 24.86], [-6.95, 2.03, 25.16], [-6.89, 4.08, 25.92], [-5.43, 0.77, 25.81], [-5.11, 3.77, 26.99], [-7.24, 6.06, 26.54], [-1.82, 5.76, 7.2], [-3.59, 2.26, 7.41], [-3.58, 4.58, 8.14], [-1.8, 1.31, 8.03], [-1.79, 3.7, 8.72], [-3.6, 0.11, 8.97], [-1.8, 1.54, 10.11], [-3.59, 4.3, 10.38], [-3.59, 0.29, 11.03], [-1.8, 3.41, 10.97], [-1.8, 5.74, 11.6], [-3.6, 2.17, 11.88], [-1.8, 3.61, 13.06], [-3.6, 0.02, 13.36], [-3.6, 2.33, 13.95], [-1.8, 5.49, 13.95], [-1.8, 1.47, 14.54], [-3.6, 4.21, 14.83], [-1.8, 5.66, 16.02], [-3.6, 2.07, 16.31], [-3.6, 4.37, 16.91], [-1.8, 1.21, 16.91], [-1.8, 3.52, 17.5], [-3.6, 6.25, 17.79], [-1.8, 1.38, 18.98], [-3.6, 4.11, 19.27], [-3.6, 0.09, 19.86], [-1.8, 3.26, 19.86], [-1.8, 5.56, 20.46], [-3.6, 1.97, 20.75], [-1.75, 3.37, 21.9], [-3.55, 6.13, 22.24], [-3.56, 2.09, 22.81], [-1.78, 5.21, 22.81], [-1.77, 1.36, 23.63], [-3.5, 3.92, 23.65], [-1.8, 5.35, 24.88], [-3.65, 2.01, 25.59], [-3.49, 4.22, 25.72], [-1.8, 0.88, 25.84], [-1.98, 3.64, 27.02], [-3.56, 6.08, 26.84], [-9.01, 5.76, 7.2], [-10.79, 2.26, 7.41], [-10.77, 4.58, 8.14], [-8.99, 1.31, 8.03], [-8.98, 3.7, 8.72], [-0.01, 0.11, 8.97], [-8.99, 1.54, 10.11], [-10.78, 4.3, 10.38], [-10.79, 0.29, 11.03], [-8.99, 3.41, 10.97], [-8.99, 5.74, 11.6], [-0.0, 2.17, 11.88], [-8.99, 3.61, 13.06], [0.0, 0.02, 13.36], [0.0, 2.33, 13.95], [-8.99, 5.49, 13.95], [-8.99, 1.47, 14.54], [0.0, 4.21, 14.83], [-8.99, 5.66, 16.02], [0.0, 2.07, 16.31], [0.0, 4.37, 16.91], [-8.99, 1.21, 16.91], [-8.99, 3.52, 17.5], [0.0, 6.25, 17.79], [-8.99, 1.38, 18.98], [0.0, 4.11, 19.27], [0.0, 0.09, 19.86], [-8.99, 3.26, 19.86], [-8.99, 5.56, 20.46], [0.0, 1.97, 20.75], [-8.99, 3.44, 21.93], [-0.02, 6.18, 22.26], [-10.77, 2.13, 22.76], [-9.03, 5.31, 23.01], [-8.99, 1.43, 23.54], [-10.78, 3.92, 23.74], [-9.51, 5.78, 24.97], [-0.07, 2.02, 25.95], [-0.07, 4.27, 25.87], [-8.8, 1.27, 25.84], [-8.87, 3.53, 26.2], [-0.48, 6.0, 27.1], [-0.99, 3.64, 40.78], [-0.98, 0.5, 40.78], [-9.08, 2.08, 40.78], [-9.08, 5.23, 39.03], [-0.08, 2.08, 38.35], [-1.87, 5.24, 37.81], [-9.96, 0.5, 35.91], [-9.96, 3.66, 35.9], [-1.88, 2.07, 35.9], [-1.88, 5.24, 34.16], [-9.07, 5.24, 33.48], [-0.08, 2.06, 32.76], [-8.15, 3.66, 31.11], [-8.17, 0.51, 31.1], [-0.12, 5.22, 31.04], [-0.19, 1.96, 28.52], [-1.86, 5.22, 28.4], [-9.0, 5.24, 28.25], [-6.38, 0.48, 40.78], [-6.37, 3.66, 40.78], [-3.68, 5.24, 40.78], [-3.68, 2.07, 39.03], [-5.47, 5.24, 38.35], [-7.26, 2.08, 37.81], [-4.57, 3.66, 35.91], [-4.57, 0.5, 35.9], [-7.27, 5.23, 35.9], [-7.28, 2.08, 34.16], [-3.67, 2.08, 33.48], [-5.44, 5.25, 32.81], [-2.76, 0.46, 31.0], [-2.77, 3.71, 31.01], [-5.48, 2.11, 31.09], [-5.5, 5.34, 28.81], [-7.31, 2.06, 28.68], [-3.71, 2.09, 28.19]], "largest_force_eV_per_A": 0.048}, "run_times": ["structure search with the learned potential PET-MAD and D3 (162 atoms): 450 s on 16 vCPUs (AMD EPYC).", "r²SCAN+rVV10 potentials and edges of a bulk crystal in our DFT code (6 atoms): 4 s on 16 vCPUs (AMD EPYC).", "HSE06 band edges of a bulk crystal in our DFT code (6 atoms): 6 s on 16 vCPUs (AMD EPYC).", "r²SCAN+rVV10 relaxation of a slab in our DFT code, 5 runs (36 to 162 atoms): 61 to 2,037 s each on 16 vCPUs (Intel Xeon).", "r²SCAN+rVV10 single point of a slab in our DFT code, 2 runs (162 atoms): 277 to 614 s each on 60 vCPUs (Intel Xeon).", "r²SCAN+rVV10 single point of a slab in our DFT code, 3 runs (36 to 126 atoms): 77 to 195 s each on 16 vCPUs (Intel Xeon)."]}